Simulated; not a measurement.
{"series": "Re clusters on bare NiSi(010), in the setting Pnma, whose b is the shortest axis", "what_changes": "the number of atoms", "about": "These values are gathered from the members' own records, and the series may have further members that aren't given here. A pair of members is compared in the methods that have both. The methods disagree on it if two put it in opposite orders, each by more than any stated margin, and it's otherwise too close to tell if one is within that margin. Signs are counted likewise. A percentage is null where the mean size is within the margin. Agreement between methods doesn't show that they're right.", "quantities": [{"quantity": "energy per atom over the bulk metal, in eV", "methods_and_checks": ["Slab DFT in our DFT code, on the lowest flat and heaped clusters that a search with learned potentials and DFT found. Each semilocal method relaxed those, and any hybrid's or VASP's values are single points. A positive binding is a gain. One that breaks or much stretches a bond of the slab counts as reacted, and is used only where no other was found, or where most clusters react. A cluster is heaped if an atom sits on top of others, or stands over 1.2 Å above one and clearly further from the slab, so an upright one counts. Any other is called flat, and can be tilted, puckered or even three-dimensional. Either may be a saddle. This method missed our own marks against measurements. In r²SCAN+rVV10, dimers' binding on metals had a median error of 47% (0.09 eV; always guessing the measured median gives 34%), too strong in 6 of 14, with the right sign in 10 of 11 changes over 0.1 eV. Lone atoms' binding, nearly all on metals, had a median error of 26% (0.53 eV; always guessing the measured median gives 15%), too strong in 21 of 26, with the right sign in 48 of 62 changes over 0.1 eV. Whether the flat cluster of six is the lower gave the observed wetting in 50 of 59 pairs, and wrongly said 'wets' in 9 and 'does not wet' in 0, while guessing that metals alone are wetted gets 50. No nitride, silica or passivated face was among these. The search can miss a form's lowest cluster, and the slab, its mesh or a sheet's cell can be too small. A search of twice the effort from another seed, on 25 random pairs whose surface mostly stays intact, ended over 0.1 eV lower for 8 of 129 structures and as much higher for 1 (by at most 1.2 eV, or 11% of that one's binding against free atoms). It found 6 forms that the first hadn't, and missed 3. With a denser mesh (and a metal one layer thicker) or a wider sheet, the binding per atom of 12 clusters of four against free atoms moved by at most 0.09 eV (2%). Heaped less flat moved by at most 0.11 eV (10% of its mean size), but for one case whose new search missed the lowest heap, by 2.0 eV."], "members": [{"member": "2 atoms", "note": "The surface reacts, and a lower structure may well have been missed.", "r²SCAN+rVV10": 0.76, "RPBE": 0.72}, {"member": "3 atoms", "note": "The surface reacts, and a lower structure may well have been missed.", "r²SCAN+rVV10": 0.63, "RPBE": 0.54}], "agreement": {"margin": 0.04, "RPBE against r²SCAN+rVV10": {"on_each_member's_sign": {"agree": 2, "disagree": 0}, "on_each_pair's_order": {"agree": 1, "disagree": 0}, "mean_difference": -0.065, "mean_absolute_difference_as_percent_of_the_mean_size": 9.4, "mean_absolute_difference_in_changes_between_members_as_percent_of_their_mean_size": 38.5}}}]}